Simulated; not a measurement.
{"formula": "Ti5Ru6Sb", "space_group": "Immm", "property": "orbital make-up of the electronic states", "method": {"name": "r²SCAN, with Löwdin's projections of the states", "program": "our DFT code", "known_error": "In our tests on 61 crystals, our DFT code and VASP agreed within 0.05 eV on a centre and 1 point on a share nine times in ten, but another choice of orbitals often changes a share by 10 to 60% of itself, and typically moves a centre by 0.1 eV, or by 0.3 for an early metal's d and 0.7 for a metal's p."}, "notes": ["Our DFT code projects the states on free atoms' orbitals, made orthogonal by Löwdin's method, and our own script averages over energy, so counts and shares are approximate.", "A shell's centre is the mean energy of the middle 80% of its filled states, over all its element's atoms, and its marks are the means around their 10% and 90% points. Its count includes its share of the bonds, so a formally empty shell has one too.", "Energies are from the Fermi level, and states are counted down to −12 eV, or −17 for Ti 3d, Sb 5s and Sb 5p. A shell may have gaps between its marks, so its centre is a mean and needn't be a level. Weight in a distant band can pull a mark far out, and the centre too.", "Densities of states are of both spins, and are converged to about 5%, except beside narrow peaks and in dips. Those at the Fermi level are averaged over about 0.1 eV, so beside a steep edge they take in its tail.", "The rest of the states lies in shells that aren't named, such as most elements' outer s, or in no orbital, as between the atoms. Most metals' empty p shells aren't projected on, so their neighbours' counts and shares take in part of that weight.", "These states are calculated without spin–orbit coupling, which would split Sb 5p."], "values": {"filled_shells": {"Ti 3d": {"electrons_per_atom": 2.7, "centre_eV": -3.13, "lower_mark_eV": -5.0, "upper_mark_eV": -1.1}, "Ru 4d": {"electrons_per_atom": 7.4, "centre_eV": -3.43, "lower_mark_eV": -5.1, "upper_mark_eV": -1.9}, "Sb 5s": {"electrons_per_atom": 1.4, "centre_eV": -11.83, "lower_mark_eV": -12.3, "upper_mark_eV": -6.0}, "Sb 5p": {"electrons_per_atom": 3.3, "centre_eV": -5.76, "lower_mark_eV": -7.2, "upper_mark_eV": -2.1}}, "states_at_the_fermi_level_per_eV_per_atom": 0.24, "mean_states_per_eV_per_atom_in_ranges_from_the_fermi_level": {"−1.5 to 0 eV": 0.26, "−0.3 to 0 eV": 0.16, "0 to 0.3 eV": 0.72, "0 to 1.5 eV": 1.64}, "shares_at_the_fermi_level_percent": {"Ti 3d": 69, "Ru 4d": 29, "the rest": 2}, "states_at_the_fermi_level_per_eV_per_atom_of_its_element": {"Ti 3d": 0.39, "Ru 4d": 0.13, "Sb 5s": 0.005, "Sb 5p": 0.009}}, "structure": {"cell": {"a": 4.36, "b": 6.169, "c": 13.112}, "sites": [["Ti", "2a", 0, 0, 0], ["Ti", "4i", 0, 0, 0.3325], ["Ti", "4j", 0.5, 0, 0.1678], ["Ru", "4h", 0, 0.2561, 0.5], ["Ru", "8l", 0, 0.2472, 0.1685], ["Sb", "2d", 0.5, 0, 0.5]], "relaxed_in": "r²SCAN", "starting_structure": "a guess, made by putting other elements into another crystal's structure, and relaxing or resizing it with learned potentials"}, "ground_state": {"method": "r²SCAN", "program": "our DFT code", "energy_above_hull_meV_per_atom": 6, "magnetic_order": "none"}, "notes_on_the_results": {"notes": ["Within 1.5 eV of the Fermi level the density of states, per eV and atom and averaged over about 0.1 eV, is highest (2.32) at +0.60 eV. Within 1.5 eV of the Fermi level it is lowest (0.094) at −0.70 eV."]}, "run_times": {"this_property": ["Our DFT code, r²SCAN single point with density of states (12 atoms, 9×9×9 k-mesh, 16×16×16 k-mesh for the density of states): 66 s on 16 vCPUs (AMD EPYC)."]}}